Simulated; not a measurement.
{"property": "nucleation of a metal on a surface: a small cluster, flat against heaped", "metal": "Pd", "atoms": 3, "substrate": "bare GaN(10-10)", "series": ["Pd clusters on bare GaN(10-10), by the number of atoms", "Clusters of 3 atoms on bare GaN(10-10), by the metal", "Clusters of 3 Pd atoms, by the substrate"], "slab": "The slab was cut from the bulk crystal, with 4 bilayers and a bare, relaxed back. The lowest 2 are held. Its cell has 96 atoms.", "method": "Plane-wave PAW DFT, with a dipole correction, a 2×2 k-mesh and 0.03 eV of Gaussian smearing, from which the energies are extrapolated to none. r²SCAN+rVV10 (cutoff 510 eV) chose the structures. PBEsol (510 eV) and rev-vdW-DF2 (510 eV) relaxed those again wherever they give a value, with no wider search. All are on r²SCAN+rVV10's lattice. In the DFT code each final energy had a search for lower electronic states with collinear spins, which doesn't try every magnetic order. There is no spin–orbit, zero-point or thermal term, and no vibrations were calculated. The free atom is in each method's lowest state, which needn't be the real atom's.", "search": "The learned potentials PET-MAD-S v1.6.0 and PET-OMat-S v1.0.0 (with D3) and a third one relaxed 370 random, grown and altered starts, and any that split or came within 4.3 Å of its periodic image was dropped. r²SCAN+rVV10 at 450 eV on a 1×1 k-mesh shifted off Γ began to relax 15 of their low structures, and went on with 5, of which 2 had the full settings. A potential also chose some of the relaxations' steps, but every structure here ends on DFT's own forces (at most 0.06 eV/Å, or 0.08 in the other relaxed methods).", "definitions": "A cluster is heaped if an atom sits on top of others, or stands over 1.2 Å above one and clearly further from the slab, so an upright one counts. Any other is called flat, and can be tilted, puckered or even three-dimensional. Either may be a saddle. One under which a bond of the slab has parted counts apart, as reacted. Reactions, alloying and defects weren't searched for. But for their difference, the energies are of the lower of flat and heaped, and a positive binding is a gain.", "known_errors": "This method missed our own marks against measurements. In r²SCAN+rVV10, dimers' binding on metals had a median error of 47% (0.09 eV; always guessing the measured median gives 34%), too strong in 6 of 14, with the right sign in 10 of 11 changes over 0.1 eV. Lone atoms' binding, nearly all on metals, had a median error of 26% (0.53 eV; always guessing the measured median gives 15%), too strong in 21 of 26, with the right sign in 48 of 62 changes over 0.1 eV. Whether the flat cluster of six is the lower gave the observed wetting in 50 of 59 pairs, and wrongly said 'wets' in 9 and 'does not wet' in 0, while guessing that metals alone are wetted gets 50. No nitride, silica or passivated face was among these. A search of twice the effort from another seed, on 25 random pairs of this sort, ended over 0.1 eV lower for 8 of 129 structures and as much higher for 1 (by at most 1.2 eV, or 11% of that one's binding against free atoms). It found 6 forms that the first hadn't, and missed 3. With a denser mesh (and a metal one layer thicker) or a wider sheet, the binding per atom of 12 clusters of four against free atoms moved by at most 0.09 eV (2%). Heaped less flat moved by at most 0.11 eV (10% of its mean size), but for one case whose new search missed the lowest heap, by 2.0 eV.", "doubts": ["Bulk Pd is magnetic in r²SCAN+rVV10, which the real metal isn't."], "energies_eV": {"heaped less flat, for the whole cluster (positive if flat is lower)": {"r²SCAN+rVV10": 1.26, "PBEsol": 1.21, "rev-vdW-DF2": 1.16}, "binding per atom, against lone adatoms": {"r²SCAN+rVV10": 0.34, "PBEsol": 0.35, "rev-vdW-DF2": 0.24}, "binding of the last atom, against a lone adatom": {"r²SCAN+rVV10": 0.64, "PBEsol": 0.63, "rev-vdW-DF2": 0.38}, "energy per atom over the bulk metal": {"r²SCAN+rVV10": 1.15, "PBEsol": 1.22, "rev-vdW-DF2": 1.07}, "binding per atom, against free atoms": {"r²SCAN+rVV10": 3.29, "PBEsol": 3.23, "rev-vdW-DF2": 2.95}}, "agreement_on_the_sign": {"heaped less flat, for the whole cluster (positive if flat is lower)": "all 3 methods agree", "binding per atom, against lone adatoms": "all 3 methods agree"}, "structures_in_r²SCAN+rVV10": {"surface_cell_ang": [[10.85, 0.0], [-4.94, 9.09]], "flat": {"shape": "planar", "raised_atoms": 0, "distances_between_neighbours_ang": [2.58, 2.7, 2.7], "each_atom's_nearest_in_the_slab_ang": ["Ga 2.51, Ga 2.51", "N 2.12", "N 2.12"], "heights_over_the_clean_slab's_highest_atom_but_H_ang": [1.96, 1.65, 1.65], "largest_move_of_a_slab_atom_but_H_ang": 0.3, "bader_charge_e": 0.0, "atoms'_Hirshfeld_moments_muB": [0.2, 0.7, 0.7], "moment_of_the_cell_muB": 2.0, "highest_filled_and_lowest_empty_level_on_the_mesh_from_the_vacuum_eV": [-4.93, -4.36], "binding_within_the_cluster_lifted_off_and_frozen_eV": 3.94, "binding_of_that_frozen_cluster_to_the_slab_eV": 5.93, "distance_to_its_periodic_image_ang": 8.1, "atoms_from_its_middle_ang": ["Pd -0.75 1.38 0.20", "Pd -0.76 -1.30 -0.10", "Pd 1.51 -0.07 -0.10"], "nearest_slab_atoms_ang": ["N -0.39 -2.59 -1.74", "N 2.39 -1.08 -1.74", "Ga -1.89 0.29 -1.75", "Ga 0.79 1.74 -1.75", "N -2.83 1.91 -1.74", "N -0.06 3.42 -1.74", "Ga 0.68 -1.26 -2.67", "N -0.22 0.41 -2.78", "Ga 3.52 0.26 -2.58", "Ga -2.13 -2.81 -2.58", "N 2.55 1.93 -2.62", "N -3.00 -1.09 -2.62"]}, "heaped": {"shape": "planar", "raised_atoms": 1, "distances_between_neighbours_ang": [2.54, 2.55, 2.55], "each_atom's_nearest_in_the_slab_ang": ["Ga 4.15", "N 2.12, Ga 2.41", "N 2.12, Ga 2.41"], "heights_over_the_clean_slab's_highest_atom_but_H_ang": [3.75, 1.93, 1.93], "largest_move_of_a_slab_atom_but_H_ang": 0.2, "bader_charge_e": -0.04, "atoms'_Hirshfeld_moments_muB": [0.7, 0.5, 0.5], "moment_of_the_cell_muB": 2.0, "highest_filled_and_lowest_empty_level_on_the_mesh_from_the_vacuum_eV": [-4.98, -4.22], "binding_within_the_cluster_lifted_off_and_frozen_eV": 4.17, "binding_of_that_frozen_cluster_to_the_slab_eV": 4.44, "distance_to_its_periodic_image_ang": 8.7, "atoms_from_its_middle_ang": ["Pd 0.40 -0.73 1.21", "Pd -1.32 -0.24 -0.61", "Pd 0.92 0.97 -0.61"], "nearest_slab_atoms_ang": ["N 0.90 1.69 -2.60", "N -1.91 0.17 -2.60", "Ga 1.78 0.00 -2.63", "Ga -0.97 -1.50 -2.63", "Ga -0.80 1.48 -3.40"]}}, "lone_adatom": {"binding_against_the_free_atom_eV": {"r²SCAN+rVV10": 2.95, "PBEsol": 2.88, "rev-vdW-DF2": 2.71}, "in_r²SCAN+rVV10": {"each_atom's_nearest_in_the_slab_ang": ["N 2.07"], "heights_over_the_clean_slab's_highest_atom_but_H_ang": [1.62], "largest_move_of_a_slab_atom_but_H_ang": 0.29, "bader_charge_e": 0.01, "atoms'_Hirshfeld_moments_muB": [0.0], "moment_of_the_cell_muB": 0.0, "highest_filled_and_lowest_empty_level_on_the_mesh_from_the_vacuum_eV": [-5.09, -3.69]}}, "free_atom's_unpaired_electrons": {"r²SCAN+rVV10": 0.0, "PBEsol": 0.0, "rev-vdW-DF2": 0.0, "HSE06+D3(BJ)": 0.0}, "bulk_metal_cohesive_energy_eV": {"r²SCAN+rVV10": 4.44, "PBEsol": 4.44, "rev-vdW-DF2": 4.02}, "clean_slab_in_r²SCAN+rVV10": {"band_edges_from_the_vacuum_on_a_2x2_mesh_through_Gamma_eV": [-5.87, -3.91]}, "other_runs": "Those of the lone adatom, the clean slab and the other references are in this pair's record of two atoms, and each smaller cluster's in its own.", "run_times": ["relaxations with a learned potential, and not DFT, 4 runs (99 atoms): 1 to 9 s each on one shared H100.", "search for a cluster's structures on the learned potential PET-MAD-S v1.6.0 (99 atoms): 365 s on 8 vCPUs (AMD EPYC).", "search for a cluster's structures on the learned potential PET-OMat-S v1.0.0 (99 atoms): 363 s on 8 vCPUs (AMD EPYC).", "r²SCAN+rVV10 points of a first look at a cluster, in the DFT code, 5 runs (99 atoms): 127 to 268 s each on 8 vCPUs (AMD EPYC, AMD EPYC 9755, Intel Xeon).", "r²SCAN+rVV10 points of a first look at a cluster (first steps chosen on PET-OMat-S v1.0.0, corrected to them), in the DFT code, 6 runs (99 atoms): 99 to 239 s each on 8 vCPUs (AMD EPYC, Intel Xeon).", "r²SCAN+rVV10 points of a first look at a cluster (first steps chosen on PET-MAD-S v1.6.0, corrected to them), in the DFT code, 4 runs (99 atoms): 103 to 183 s each on 8 vCPUs (AMD EPYC, AMD EPYC 9755, Intel Xeon).", "r²SCAN+rVV10 points that relax a cluster (first steps chosen on PET-OMat-S v1.0.0, corrected to them), in the DFT code, 3 runs (99 atoms): 142 to 1,051 s each on 8 vCPUs (AMD EPYC 9755, Intel Xeon).", "r²SCAN+rVV10 points that relax a cluster (first steps chosen on PET-MAD-S v1.6.0, corrected to them), in the DFT code (99 atoms): 178 s on 8 vCPUs (AMD EPYC 9755).", "r²SCAN+rVV10 points that relax a cluster, with the search for lower states (first steps chosen on PET-OMat-S v1.0.0, corrected to them), in the DFT code (99 atoms): 546 s on 16 vCPUs (AMD EPYC).", "r²SCAN+rVV10 points that relax a cluster, with the search for lower states, in the DFT code (99 atoms): 438 s on 16 vCPUs (Intel Xeon).", "PBEsol points that relax a cluster, with the search for lower states (first steps chosen on PET-OMat-S v1.0.0, corrected to them), in the DFT code (99 atoms): 351 s on 16 vCPUs (Intel Xeon 6975P-C).", "rev-vdW-DF2 points that relax a cluster, with the search for lower states (first steps chosen on PET-OMat-S v1.0.0, corrected to them), in the DFT code (99 atoms): 210 s on 16 vCPUs (AMD EPYC).", "r²SCAN+rVV10 single points of a cluster lifted off its slab, with the search for lower states, in the DFT code, 2 runs (3 atoms): 328 to 396 s each on 8 vCPUs (AMD EPYC 9755, Intel Xeon).", "PBEsol points that relax a cluster, with the search for lower states, in the DFT code (99 atoms): 429 s on 16 vCPUs (AMD EPYC).", "rev-vdW-DF2 points that relax a cluster, with the search for lower states, in the DFT code (99 atoms): 363 s on 16 vCPUs (Intel Xeon)."]}